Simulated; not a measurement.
{"material": "I4₁/amd Mg₂NF(001) on F-43m ZnSe(110)", "family": "junctions of semiconductors and insulators", "design": {"substrate": "ZnSe", "film": "Mg2NF", "fit": 1}, "method": "One abrupt interface between two stoichiometric slabs in vacuum, at 0 K, with the film strained to the substrate. Indices are on the axes of each space group's standard setting. Each crystal was relaxed beforehand in r²SCAN+rVV10 in VASP. The learned potential PET-MAD ranked its faces and endings, and with D3 chose the arrangement, and but for magnetic metals and some other magnets set the film's thinning and inner displacements and each slab's far face, which DFT holds as they are. r²SCAN+rVV10 in our DFT code (PAW, 480 eV, dipole correction) relaxed up to 6 Å on each side of the interface, and the same atoms of each slab alone, for up to three pairs of endings. The values are those of the pair with the highest work of separation less the cost of its two cuts, which is the potential's less what the bare slabs gain in DFT. Band edges are those of the unstrained bulk crystals in HSE06, plus any spin–orbit shift from r²SCAN in VASP, lined up by the atoms' potentials in each slab's middle, and followed to the interface along any field there.", "check_against_measurements": {"summary": "The valence offsets were compared with published measurements on 103 pairs, whatever face was measured, and the conduction offsets on 40, many of them derived from measured gaps. They were 0.91 and 0.93 eV off (root mean square). Half of the valence offsets were within 0.38 eV, but 19 missed by over 1 eV, and the worst by 3.9 eV. Sorted afterwards, those with a face that is said to be made neutral by a partly filled plane, or with a warning of a field, did no better than predicting no change, and those with a gap of over 6 eV were about 1.2 eV off. The work and the dipole are unchecked. About a fifth of the library was added after this comparison: most of its magnets, ordered alloys and semimetals, every crystal of over 24 atoms, and those with Pr, Nd or a noble gas.", "properties": {"valence offset": {"bar": "missed, with a mean error in a change of 0.92 eV, against a bar of 0.35 and 1.76 for predicting no change", "least_change_taken_as_resolved": "0.95 eV"}, "conduction offset": {"bar": "missed, with a mean error in a change of 0.70 eV, against a bar of 0.35 and 1.42 for predicting no change", "least_change_taken_as_resolved": "0.95 eV"}}}, "known_limit": "Our DFT code often warns that a k-mesh, which is shifted off Γ, lacks the crystal's symmetry. For 107 bulk crystals with that warning, the HSE06 gaps were within 0.1 eV of VASP's. Its effect on the slabs is untested.", "warnings": ["Nothing tests how far the two crystals would react in time, or whether this interface could be grown. Other faces, endings or oxygen contents can give very different values."], "substrate": {"formula": "ZnSe", "space_group": "F-43m", "lattice_lengths_A": [5.645, 5.645, 5.645], "face": "(110)", "cells_in_the_ending": 1, "outer_planes_before_relaxing": "ZnSe, ZnSe at 2.0 Å", "on_the_relaxed_bare_face": "each element's outermost atom lies at a depth of 0.0 Å for Se and 0.6 Å for Zn", "hse06_gap_eV": 2.34, "r2scan_rvv10_gap_without_spin_orbit_coupling_eV": 1.87, "spin_orbit_coupling_included": true, "bare_ionisation_energy_eV": 6.18, "bare_electron_affinity_eV": 3.84}, "film": {"formula": "Mg2NF", "space_group": "I4_1/amd", "lattice_lengths_A": [4.156, 4.156, 9.986], "face": "(001)", "cells_in_the_ending": 1, "outer_planes_before_relaxing": "Mg, NF at 0.4 Å, Mg at 0.7 Å, Mg at 2.5 Å", "on_the_relaxed_bare_face": "each element's outermost atom lies at a depth of 0.0 Å for Mg, 0.0 Å for F and 0.4 Å for N", "note": "The lattice lengths are the unstrained crystal's, and the bare levels the strained film's.", "hse06_gap_eV": 3.67, "r2scan_rvv10_gap_without_spin_orbit_coupling_eV": 2.93, "spin_orbit_coupling_included": false, "bare_ionisation_energy_eV": 4.74, "bare_electron_affinity_eV": 1.06}, "fit": "4 cells of Mg₂NF(001) on 3 of ZnSe(110), with [110] along [001], in 67.6 Å² and 188 atoms; the film is strained by +1.9% and −4.0% in the plane and +1.1% along its normal", "values": {"valence_offset_eV": 0.36, "conduction_offset_eV": 1.69, "work_of_separation_J_per_m2": 0.45, "shortest_distance_across_A": 2.0, "interface_dipole_eV": -1.08, "alignment": "staggered (type II), with the lower conduction edge in ZnSe and the higher valence edge in Mg₂NF"}, "standard_errors": {}, "definitions": {"valence_offset_eV": "The film's valence edge less the substrate's.", "conduction_offset_eV": "The film's conduction edge less the substrate's.", "work_of_separation_J_per_m2": "The energy to part the interface into two relaxed slabs, with the film still strained.", "shortest_distance_across_A": "The shortest distance between an atom of the substrate and one of the film.", "interface_dipole_eV": "How far joining raises the film's levels against the substrate's, from where a common vacuum level puts them."}, "search": ["the learned potential PET-MAD, with D3's dispersion, relaxed 32 placings, and has a work of separation of 0.52 J/m² for this one", "ZnSe ends, before relaxing and in one cell of its face, in ZnSe, ZnSe at 2.0 Å", "Mg₂NF ends, before relaxing and in one cell of its face, in Mg, NF at 0.4 Å, Mg at 0.7 Å, Mg at 2.5 Å"], "other_endings": [], "bonding": "shortest distance across 2.00 Å (N–Zn, the film's atom first); contacts within 1.17 times their covalent radii and 0.7 Å of both atoms' shortest: N–Zn 1.5 per nm² at 2.00 Å, Mg–Se 4.4 per nm² at 2.64–3.04 Å", "structure": {"cell_A": [[0.0, 5.645, 0.0], [-11.974, 0.0, 0.0], [0.0, 0.0, 53.76]], "symbols": "Zn Se Zn Se Zn Se Zn Se Zn Se Zn Se Zn Se Zn Se Zn Se Zn Se Zn Se Zn Se Zn Se Zn Se Zn Se Zn Se Zn Se Zn Se Zn Se Zn Se Zn Se Zn Se Zn Se Zn Se Zn Se Zn Se Zn Se Zn Se Zn Se Zn Se Mg N F Mg Mg N F Mg Mg N F Mg Mg N F Mg Mg N F Mg Mg N F Mg Mg N F Mg Mg N F Mg Mg N F Mg Mg N F Mg Mg N F Mg Mg N F Mg Mg N F Mg Mg N F Mg Mg N F Mg Mg N F Mg Mg N F Mg Mg N F Mg Mg N F Mg Mg N F Mg Mg N F Mg Mg N F Mg Mg N F Mg Mg N F Mg Mg N F Mg Mg N F Mg Mg N F Mg Mg N F Mg Mg N F Mg Mg N F Mg Mg N F Mg Mg N F Mg", "substrate_atoms": 60, "positions_from_the_learned_potential_A": [[-5.99, 3.24, 8.04], [-3.99, 4.36, 7.4], [-7.98, 5.63, 9.47], [-5.99, 1.41, 9.57], [-5.99, 2.83, 11.57], [-7.98, 4.25, 11.53], [-7.98, 0.0, 13.54], [-5.99, 1.41, 13.54], [-5.99, 2.82, 15.54], [-7.98, 4.23, 15.54], [-7.98, 0.0, 17.53], [-5.99, 1.41, 17.53], [-5.99, 2.82, 19.53], [-7.98, 4.23, 19.53], [-7.97, 5.62, 21.56], [-5.99, 1.42, 21.53], [-6.11, 2.82, 23.53], [-8.0, 4.31, 23.67], [-8.14, 5.43, 25.96], [-6.12, 1.29, 25.41], [-2.0, 3.24, 8.04], [-0.0, 4.36, 7.4], [-3.99, 5.63, 9.47], [-2.0, 1.41, 9.57], [-1.99, 2.83, 11.57], [-3.99, 4.25, 11.53], [-3.99, 0.0, 13.54], [-2.0, 1.41, 13.54], [-2.0, 2.82, 15.54], [-3.99, 4.23, 15.54], [-3.99, 0.0, 17.53], [-2.0, 1.41, 17.53], [-2.0, 2.82, 19.53], [-3.99, 4.23, 19.53], [-4.01, 5.63, 21.51], [-2.0, 1.41, 21.53], [-1.96, 2.88, 23.48], [-4.01, 4.17, 23.51], [-3.99, 0.36, 25.01], [-1.97, 1.53, 25.53], [-9.98, 3.24, 8.04], [-7.99, 4.36, 7.4], [-11.97, 5.63, 9.47], [-9.98, 1.41, 9.57], [-9.98, 2.83, 11.57], [-11.97, 4.25, 11.53], [0.0, 0.0, 13.54], [-9.98, 1.41, 13.54], [-9.98, 2.82, 15.54], [0.0, 4.23, 15.54], [0.0, 0.0, 17.53], [-9.98, 1.41, 17.53], [-9.98, 2.82, 19.53], [0.0, 4.23, 19.53], [-11.97, 0.0, 21.48], [-9.97, 1.39, 21.5], [-9.84, 2.79, 23.46], [-11.9, 4.22, 23.47], [-11.9, 0.45, 24.91], [-9.91, 1.55, 25.53], [-11.19, 2.26, 46.36], [-9.69, 3.67, 45.96], [-0.71, 3.67, 46.34], [-11.19, 5.08, 45.7], [-9.69, 3.67, 43.87], [-11.19, 5.08, 43.48], [-11.19, 2.26, 43.4], [-9.69, 0.85, 43.07], [-11.19, 5.08, 41.34], [-0.71, 3.67, 40.95], [-9.69, 3.67, 40.95], [-11.19, 2.26, 40.57], [-0.71, 3.67, 38.81], [-11.19, 2.26, 38.43], [-11.19, 5.08, 38.43], [-0.71, 0.85, 38.04], [-11.19, 2.26, 36.29], [-9.69, 3.67, 35.9], [-0.71, 3.67, 35.9], [-11.19, 5.08, 35.52], [-9.69, 3.67, 33.77], [-11.19, 5.08, 33.38], [-11.19, 2.26, 33.38], [-9.69, 0.85, 33.0], [-11.19, 5.07, 31.27], [-0.69, 3.69, 30.9], [-9.67, 3.65, 30.9], [-11.19, 2.24, 30.49], [-0.7, 3.7, 28.73], [-11.25, 2.23, 28.45], [-11.19, 5.03, 27.97], [-0.79, 0.9, 27.99], [-5.2, 2.26, 46.36], [-3.7, 3.67, 45.96], [-6.7, 3.67, 46.34], [-5.2, 5.08, 45.7], [-3.7, 3.67, 43.87], [-5.2, 5.08, 43.48], [-5.2, 2.26, 43.4], [-3.7, 0.85, 43.07], [-5.2, 5.08, 41.34], [-6.7, 3.67, 40.95], [-3.7, 3.67, 40.95], [-5.2, 2.26, 40.57], [-6.7, 3.67, 38.81], [-5.2, 2.26, 38.43], [-5.2, 5.08, 38.43], [-6.7, 0.85, 38.04], [-5.2, 2.26, 36.29], [-3.7, 3.67, 35.9], [-6.7, 3.67, 35.9], [-5.2, 5.08, 35.52], [-3.7, 3.67, 33.77], [-5.2, 5.08, 33.38], [-5.2, 2.26, 33.38], [-3.7, 0.85, 33.0], [-5.21, 5.1, 31.26], [-6.72, 3.71, 30.84], [-3.7, 3.68, 31.01], [-5.19, 2.29, 30.53], [-6.66, 3.69, 28.63], [-5.13, 2.32, 28.49], [-5.21, 5.13, 28.26], [-6.56, 0.97, 27.96], [-2.21, 5.08, 46.36], [-0.71, 0.85, 45.96], [-3.7, 0.85, 46.34], [-2.21, 2.26, 45.7], [-0.71, 0.85, 43.87], [-2.21, 2.26, 43.48], [-2.21, 5.08, 43.4], [-0.71, 3.67, 43.07], [-2.21, 2.26, 41.34], [-3.7, 0.85, 40.95], [-0.71, 0.85, 40.95], [-2.21, 5.08, 40.57], [-3.7, 0.85, 38.81], [-2.21, 5.08, 38.43], [-2.21, 2.26, 38.43], [-3.7, 3.67, 38.04], [-2.21, 5.08, 36.29], [-0.71, 0.85, 35.9], [-3.7, 0.85, 35.9], [-2.21, 2.26, 35.52], [-0.71, 0.85, 33.77], [-2.21, 2.26, 33.38], [-2.21, 5.08, 33.38], [-0.71, 3.67, 33.0], [-2.2, 2.27, 31.23], [-3.72, 0.85, 30.91], [-0.71, 0.86, 31.01], [-2.2, 5.09, 30.54], [-3.7, 0.86, 28.77], [-2.21, 5.09, 28.44], [-2.21, 2.28, 28.67], [-3.65, 3.67, 28.09], [-8.2, 5.08, 46.36], [-6.7, 0.85, 45.96], [-9.69, 0.85, 46.34], [-8.2, 2.26, 45.7], [-6.7, 0.85, 43.87], [-8.19, 2.26, 43.48], [-8.19, 5.08, 43.4], [-6.7, 3.67, 43.07], [-8.19, 2.26, 41.34], [-9.69, 0.85, 40.95], [-6.7, 0.85, 40.95], [-8.19, 5.08, 40.57], [-9.69, 0.85, 38.81], [-8.19, 5.08, 38.43], [-8.19, 2.26, 38.43], [-9.69, 3.67, 38.04], [-8.19, 5.08, 36.29], [-6.7, 0.85, 35.9], [-9.69, 0.85, 35.9], [-8.19, 2.26, 35.52], [-6.7, 0.85, 33.77], [-8.19, 2.26, 33.38], [-8.19, 5.08, 33.38], [-6.7, 3.67, 33.0], [-8.2, 2.25, 31.2], [-9.68, 0.8, 30.82], [-6.72, 0.86, 30.83], [-8.21, 5.07, 30.52], [-9.76, 0.8, 28.58], [-8.19, 5.04, 27.95], [-8.17, 2.23, 28.4], [-9.78, 3.51, 27.77]], "relaxed_positions_A": [[-5.99, 3.24, 8.04], [-3.99, 4.36, 7.4], [-7.98, 5.63, 9.47], [-5.99, 1.41, 9.57], [-5.99, 2.83, 11.57], [-7.98, 4.25, 11.53], [-7.98, 0.0, 13.54], [-5.99, 1.41, 13.54], [-5.99, 2.82, 15.54], [-7.98, 4.23, 15.54], [-7.98, 0.0, 17.53], [-5.99, 1.41, 17.53], [-5.99, 2.82, 19.53], [-7.98, 4.23, 19.53], [-7.96, 5.61, 21.58], [-5.99, 1.42, 21.52], [-6.12, 2.8, 23.55], [-8.0, 4.3, 23.67], [-8.14, 5.43, 25.99], [-6.1, 1.25, 25.4], [-2.0, 3.24, 8.04], [-0.0, 4.36, 7.4], [-3.99, 5.63, 9.47], [-2.0, 1.41, 9.57], [-1.99, 2.83, 11.57], [-3.99, 4.25, 11.53], [-3.99, 0.0, 13.54], [-2.0, 1.41, 13.54], [-2.0, 2.82, 15.54], [-3.99, 4.23, 15.54], [-3.99, 0.0, 17.53], [-2.0, 1.41, 17.53], [-2.0, 2.82, 19.53], [-3.99, 4.23, 19.53], [-4.01, 5.64, 21.52], [-2.0, 1.41, 21.52], [-1.96, 2.88, 23.48], [-4.02, 4.16, 23.5], [-3.96, 0.33, 25.05], [-1.96, 1.54, 25.53], [-9.98, 3.24, 8.04], [-7.99, 4.36, 7.4], [-11.97, 5.63, 9.47], [-9.98, 1.41, 9.57], [-9.98, 2.83, 11.57], [-11.97, 4.25, 11.53], [0.0, 0.0, 13.54], [-9.98, 1.41, 13.54], [-9.98, 2.82, 15.54], [0.0, 4.23, 15.54], [0.0, 0.0, 17.53], [-9.98, 1.41, 17.53], [-9.98, 2.82, 19.53], [0.0, 4.23, 19.53], [-11.97, 0.01, 21.49], [-9.96, 1.38, 21.48], [-9.84, 2.78, 23.45], [-11.9, 4.21, 23.46], [-11.9, 0.44, 24.92], [-9.9, 1.54, 25.51], [-11.2, 2.28, 46.41], [-9.7, 3.69, 46.02], [-0.72, 3.69, 46.4], [-11.2, 5.1, 45.76], [-9.7, 3.69, 43.93], [-11.19, 5.1, 43.54], [-11.19, 2.27, 43.46], [-9.7, 0.86, 43.13], [-11.19, 5.1, 41.4], [-0.72, 3.69, 41.01], [-9.7, 3.69, 41.01], [-11.19, 2.28, 40.62], [-0.72, 3.69, 38.87], [-11.19, 2.28, 38.49], [-11.19, 5.1, 38.48], [-0.72, 0.87, 38.1], [-11.19, 2.28, 36.35], [-9.7, 3.69, 35.96], [-0.71, 3.69, 35.96], [-11.19, 5.1, 35.58], [-9.7, 3.69, 33.82], [-11.19, 5.1, 33.44], [-11.19, 2.28, 33.44], [-9.7, 0.87, 33.05], [-11.2, 5.09, 31.32], [-0.7, 3.7, 30.94], [-9.67, 3.66, 30.92], [-11.2, 2.26, 30.53], [-0.7, 3.71, 28.76], [-11.24, 2.24, 28.48], [-11.19, 5.06, 28.01], [-0.78, 0.9, 28.03], [-5.21, 2.28, 46.41], [-3.71, 3.69, 46.02], [-6.7, 3.69, 46.4], [-5.21, 5.1, 45.76], [-3.71, 3.69, 43.93], [-5.21, 5.1, 43.54], [-5.21, 2.27, 43.46], [-3.71, 0.86, 43.13], [-5.21, 5.1, 41.4], [-6.7, 3.69, 41.01], [-3.71, 3.69, 41.01], [-5.21, 2.28, 40.62], [-6.7, 3.69, 38.87], [-5.21, 2.28, 38.49], [-5.21, 5.1, 38.48], [-6.7, 0.87, 38.1], [-5.21, 2.28, 36.35], [-3.71, 3.69, 35.96], [-6.7, 3.69, 35.96], [-5.21, 5.1, 35.58], [-3.71, 3.69, 33.82], [-5.21, 5.1, 33.44], [-5.21, 2.28, 33.44], [-3.71, 0.87, 33.05], [-5.21, 5.12, 31.3], [-6.73, 3.72, 30.88], [-3.71, 3.7, 31.03], [-5.19, 2.31, 30.56], [-6.66, 3.71, 28.67], [-5.13, 2.35, 28.51], [-5.22, 5.15, 28.3], [-6.56, 0.99, 27.99], [-2.21, 5.1, 46.41], [-0.72, 0.86, 46.02], [-3.71, 0.86, 46.4], [-2.21, 2.28, 45.76], [-0.72, 0.86, 43.93], [-2.21, 2.28, 43.54], [-2.21, 5.1, 43.46], [-0.72, 3.69, 43.13], [-2.21, 2.28, 41.4], [-3.71, 0.86, 41.01], [-0.71, 0.86, 41.01], [-2.21, 5.1, 40.62], [-3.71, 0.86, 38.87], [-2.21, 5.1, 38.49], [-2.21, 2.28, 38.48], [-3.71, 3.69, 38.1], [-2.21, 5.1, 36.35], [-0.72, 0.86, 35.96], [-3.71, 0.86, 35.96], [-2.21, 2.28, 35.58], [-0.72, 0.86, 33.82], [-2.21, 2.28, 33.44], [-2.21, 5.1, 33.44], [-0.72, 3.69, 33.05], [-2.21, 2.28, 31.29], [-3.72, 0.86, 30.95], [-0.71, 0.87, 31.03], [-2.2, 5.11, 30.58], [-3.69, 0.89, 28.8], [-2.22, 5.11, 28.46], [-2.21, 2.3, 28.66], [-3.66, 3.69, 28.13], [-8.2, 5.1, 46.41], [-6.7, 0.86, 46.02], [-9.7, 0.86, 46.4], [-8.2, 2.28, 45.76], [-6.7, 0.86, 43.93], [-8.2, 2.28, 43.54], [-8.2, 5.1, 43.46], [-6.7, 3.69, 43.13], [-8.2, 2.28, 41.4], [-9.7, 0.86, 41.01], [-6.7, 0.86, 41.01], [-8.2, 5.1, 40.62], [-9.7, 0.86, 38.87], [-8.2, 5.1, 38.49], [-8.2, 2.28, 38.48], [-9.7, 3.69, 38.1], [-8.2, 5.1, 36.35], [-6.7, 0.86, 35.96], [-9.7, 0.86, 35.96], [-8.2, 2.28, 35.58], [-6.7, 0.86, 33.82], [-8.2, 2.28, 33.44], [-8.2, 5.1, 33.44], [-6.7, 3.69, 33.05], [-8.2, 2.27, 31.25], [-9.68, 0.82, 30.86], [-6.73, 0.87, 30.79], [-8.22, 5.08, 30.58], [-9.76, 0.82, 28.63], [-8.2, 5.06, 27.96], [-8.18, 2.25, 28.41], [-9.79, 3.52, 27.8]], "largest_force_eV_per_A": 0.061}, "run_times": ["structure search with the learned potential PET-MAD and D3 (188 atoms): 201 s on 16 vCPUs (Intel Xeon).", "r²SCAN+rVV10 potentials and edges of a bulk crystal in our DFT code, 2 runs (2 to 8 atoms): 4 to 5 s each on 16 vCPUs (AMD EPYC, Intel Xeon).", "HSE06 band edges of a bulk crystal in our DFT code, 2 runs (2 to 8 atoms): 4 to 6 s each on 16 vCPUs (AMD EPYC).", "r²SCAN+rVV10 relaxation of a slab in our DFT code, 3 runs (60 to 188 atoms): 89 to 807 s each on 16 vCPUs (Intel Xeon).", "r²SCAN+rVV10 single point of a slab in our DFT code, 3 runs (60 to 188 atoms): 48 to 265 s each on 16 vCPUs (Intel Xeon)."]}